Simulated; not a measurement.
{"series": "Metals in amorphous LaAlO₃", "what_changes": "the metal", "about": "These values are gathered from the members' own records, and the series may have further members that aren't given here. A pair of members is compared in the methods that have both. The methods disagree on it if two put it in opposite orders, each by more than any stated margin, and it's otherwise too close to tell if one is within that margin. Signs are counted likewise. A percentage is null where the mean size is within the margin. Agreement between methods doesn't show that they're right.", "quantities": [{"quantity": "the energy of solution from its own crystal, at the stablest charge with the Fermi level at mid-gap, in eV", "methods_and_checks": ["Plane-wave PAW DFT, at Γ, as means over one to four periodic amorphous cells. The cells were quenched by a learned potential, or built by bond switching with an assumed chemistry and annealed by one, and then relaxed by DFT. r²SCAN found the structures. The other methods are single points at its lowest sites and its one or two highest tops, and may themselves prefer others. DD-PBE0 is PBE0 with 1/ε∞ of exact exchange. The guest is one added atom, and a charge is the whole cell's. No energy of solution was checked against a measurement. Mid-gap is at another absolute energy in each film. A missed site leaves an energy too high, most often for a metal that reacts with the film."], "members": [{"member": "Li", "note": "Its charge is +1. r²SCAN's cells give -1.80 and -1.80.", "r²SCAN": -1.8, "r²SCAN+rVV10": -1.88, "PBEsol": -1.78}, {"member": "Be", "note": "Its charge is +2. r²SCAN's cells give -2.34 and -2.94.", "r²SCAN": -2.64, "r²SCAN+rVV10": -2.77, "PBEsol": -2.58}, {"member": "Na", "r²SCAN": -1.03, "r²SCAN+rVV10": -1.19, "PBEsol": -0.98}, {"member": "Mg", "note": "Its charge is +2. r²SCAN's cells give -2.77 and -3.14.", "r²SCAN": -2.96, "r²SCAN+rVV10": -3.16, "PBEsol": -2.81}, {"member": "Al", "note": "Its charge is +3. r²SCAN's cells give -3.24 and -3.83.", "r²SCAN": -3.53, "r²SCAN+rVV10": -3.73, "PBEsol": -3.25}, {"member": "K", "note": "Its charge is +1. r²SCAN's cells give -0.74 and -0.87.", "r²SCAN": -0.81, "r²SCAN+rVV10": -1.08, "PBEsol": -0.89}, {"member": "Ca", "note": "Some have doubts on their site or state.", "r²SCAN": -3.6, "r²SCAN+rVV10": -3.89, "PBEsol": -3.57}, {"member": "Sc", "note": "Its charge is +3. r²SCAN's cells give -4.42 and -4.88.", "r²SCAN": -4.65, "r²SCAN+rVV10": -4.92, "PBEsol": -4.53}, {"member": "Ti", "note": "Its charge is +4. r²SCAN's cells give -2.80 and -4.10.", "r²SCAN": -3.45, "r²SCAN+rVV10": -3.73, "PBEsol": -3.38}, {"member": "V", "r²SCAN": -1.5, "r²SCAN+rVV10": -1.72}, {"member": "Cr", "note": "Its charge is +2. r²SCAN's cells give -0.93 and -0.73.", "r²SCAN": -0.83, "r²SCAN+rVV10": -1.03, "PBEsol": 0.09}, {"member": "Mn", "r²SCAN": -1.08, "r²SCAN+rVV10": -1.28, "PBEsol": -0.07}, {"member": "Fe", "note": "Its charge is +2. r²SCAN's cells give 0.05 and 0.22.", "r²SCAN": 0.13, "r²SCAN+rVV10": -0.03}, {"member": "Co", "note": "Its charge is +2. r²SCAN's cells give 0.57 and 0.45. Some have doubts on their site or state.", "r²SCAN": 0.51, "r²SCAN+rVV10": 0.36, "PBEsol": 1.41}, {"member": "Ni", "note": "Its charge is +2. r²SCAN's cells give 0.75 and 0.84. Some have doubts on their site or state.", "r²SCAN+rVV10": 0.62, "PBEsol": 1.44}, {"member": "Cu", "note": "Its charge is +1. r²SCAN's cells give 0.94 and 0.80.", "r²SCAN": 0.87, "r²SCAN+rVV10": 0.73, "PBEsol": 0.91}, {"member": "Zn", "note": "Its charge is +2. r²SCAN's cells give -0.34 and -0.67.", "r²SCAN": -0.5, "r²SCAN+rVV10": -0.69, "PBEsol": -0.44}, {"member": "Ga", "note": "Its charge is +3. r²SCAN's cells give -0.33 and -0.85.", "PBEsol": -0.63}, {"member": "Ge", "note": "Its charge is +2. r²SCAN's cells give 0.71 and 0.32.", "r²SCAN": 0.51, "r²SCAN+rVV10": 0.22, "PBEsol": 0.4}, {"member": "Rb", "note": "Its charge is +1. r²SCAN's cells give -0.23 and -0.75.", "r²SCAN": -0.49, "PBEsol": -0.65}, {"member": "Sr", "note": "Its charge is +2. r²SCAN's cells give -2.94 and -3.41.", "r²SCAN": -3.17, "r²SCAN+rVV10": -3.52, "PBEsol": -3.22}, {"member": "Y", "r²SCAN": -4.36, "r²SCAN+rVV10": -4.69, "PBEsol": -4.26}, {"member": "Zr", "note": "Its charge is +4. r²SCAN's cells give -3.50 and -4.57.", "r²SCAN": -4.04, "r²SCAN+rVV10": -4.35, "PBEsol": -4.06}, {"member": "Nb", "note": "Its charge is +5. r²SCAN's cells give -1.78 and -1.68.", "r²SCAN": -1.73, "r²SCAN+rVV10": -2.07}, {"member": "Ru", "note": "Its charge is +2. r²SCAN's cells give 2.37 and 2.41.", "r²SCAN": 2.39, "r²SCAN+rVV10": 2.22, "PBEsol": 2.99}, {"member": "Rh", "r²SCAN": 1.84, "r²SCAN+rVV10": 1.73, "PBEsol": 1.99}, {"member": "Pd", "note": "Its charge is 0. r²SCAN's cells give 1.68 and 1.16.", "r²SCAN": 1.42, "r²SCAN+rVV10": 1.32, "PBEsol": 1.37}, {"member": "Ag", "r²SCAN": 1.35, "r²SCAN+rVV10": 1.2, "PBEsol": 1.3}, {"member": "Cd", "note": "Its charge is +2. r²SCAN's cells give 0.40 and 0.37.", "r²SCAN": 0.38, "r²SCAN+rVV10": 0.13, "PBEsol": 0.44}, {"member": "In", "note": "Its charge is +3. r²SCAN's cells give 0.46 and 0.48.", "r²SCAN+rVV10": 0.16}, {"member": "Sn", "note": "Its charge is +2. r²SCAN's cells give 0.51 and 0.67.", "r²SCAN+rVV10": 0.28, "PBEsol": 0.51}, {"member": "Sb", "note": "Its charge is +3. r²SCAN's cells give 1.49 and 1.56.", "r²SCAN": 1.52, "r²SCAN+rVV10": 1.15, "PBEsol": 1.25}, {"member": "Cs", "note": "Its charge is +1. r²SCAN's cells give 0.51 and -0.55.", "r²SCAN": -0.02, "PBEsol": -0.33}, {"member": "Ba", "note": "Its charge is +2. r²SCAN's cells give -2.62 and -3.30.", "r²SCAN": -2.96, "r²SCAN+rVV10": -3.39, "PBEsol": -3.12}, {"member": "La", "note": "Its charge is +3. r²SCAN's cells give -3.63 and -4.40.", "r²SCAN": -4.01, "r²SCAN+rVV10": -4.4, "PBEsol": -3.96}, {"member": "Hf", "note": "Its charge is +4. r²SCAN's cells give -3.71 and -4.74.", "r²SCAN": -4.22, "r²SCAN+rVV10": -4.53, "PBEsol": -4.19}, {"member": "Ta", "note": "Its charge is +5. r²SCAN's cells give -2.46 and -2.24.", "r²SCAN": -2.35, "r²SCAN+rVV10": -2.68, "PBEsol": -2.47}, {"member": "W", "note": "Its charge is +4 in r²SCAN and r²SCAN+rVV10; +5 in PBEsol. r²SCAN's cells give 1.57 and 1.04.", "r²SCAN": 1.31, "r²SCAN+rVV10": 1.06, "PBEsol": 1.2}, {"member": "Re", "note": "Its charge is +2 in r²SCAN; +3 in r²SCAN+rVV10; +4 in PBEsol. r²SCAN's cells give 2.89 and 2.92.", "r²SCAN": 2.91, "r²SCAN+rVV10": 2.73, "PBEsol": 3.2}, {"member": "Os", "r²SCAN": 3.42, "r²SCAN+rVV10": 3.29, "PBEsol": 3.81}, {"member": "Ir", "r²SCAN": 2.85, "r²SCAN+rVV10": 2.75, "PBEsol": 2.89}, {"member": "Pt", "r²SCAN": 1.68, "r²SCAN+rVV10": 1.61, "PBEsol": 1.68}, {"member": "Au", "note": "Its charge is +1. r²SCAN's cells give 1.87 and 1.59.", "r²SCAN": 1.73, "r²SCAN+rVV10": 1.59, "PBEsol": 1.66}, {"member": "Tl", "note": "Its charge is +1. r²SCAN's cells give 0.66 and 0.29.", "r²SCAN+rVV10": 0.2, "PBEsol": 0.29}, {"member": "Pb", "note": "Its charge is +2. r²SCAN's cells give 0.72 and 0.80.", "r²SCAN": 0.76, "r²SCAN+rVV10": 0.43, "PBEsol": 0.62}, {"member": "Bi", "r²SCAN": 1.74, "r²SCAN+rVV10": 1.34, "PBEsol": 1.28}]}, {"quantity": "the energy of solution from the free atom, at the stablest charge with the Fermi level at mid-gap, in eV", "methods_and_checks": ["Plane-wave PAW DFT, at Γ, as means over one to four periodic amorphous cells. The cells were quenched by a learned potential, or built by bond switching with an assumed chemistry and annealed by one, and then relaxed by DFT. r²SCAN found the structures. The other methods are single points at its lowest sites and its one or two highest tops, and may themselves prefer others. DD-PBE0 is PBE0 with 1/ε∞ of exact exchange. The guest is one added atom, and a charge is the whole cell's. No energy of solution was checked against a measurement. Mid-gap is at another absolute energy in each film. A missed site leaves an energy too high, most often for a metal that reacts with the film."]}]}